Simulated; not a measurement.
{"formula": "Ti10Sn6Si", "space_group": "P-31m", "property": "Bader charges", "method": {"name": "r²SCAN, with Bader's analysis of the density", "program": "our DFT code", "known_error": "In our tests on over 100 crystals, our DFT code's and VASP's mean charges of an element differed by 0.01 e in the median, and by about 0.3 e at most, in perchlorates, where our DFT code's match a calculation with all the electrons."}, "notes": ["Sites are numbered by element in the order of the structure's list, and are given only where an element's atoms differ by 0.05 e or more.", "A Bader charge is not an oxidation state: in a salt it's usually smaller, and in an alloy it also counts how the atoms share the space.", "Our own script averages the atoms' charges, and gives any maximum of the density on a bond between two like atoms of a non-metal or metalloid to those atoms.", "Electrons between the atoms, as in an electride, count as an atom's unless the density has a maximum there.", "The values leave out spin–orbit coupling."], "caution": "The crystal's structure or ground state is in some doubt; see the notes after the results.", "structure": {"cell": {"a": 8.108, "c": 5.52}, "sites": [["Ti", "2c", "1/3", "2/3", 0], ["Ti", "2d", "1/3", "2/3", 0.5], ["Ti", "6k", 0.2542, 0, 0.2577], ["Sn", "6k", 0.391, 0, 0.7518], ["Si", "1a", 0, 0, 0]], "relaxed_in": "r²SCAN", "starting_structure": "a guess, made by putting other elements into another crystal's structure, and relaxing or resizing it with learned potentials"}, "values": {"mean_charges_e": {"Ti": 1.09, "Sn": -1.54, "Si": -1.67}, "charges_of_unlike_sites_e": {"Ti1": 1.0, "Ti2": 0.99, "Ti3": 1.15}, "mean_basin_volumes_Å3": {"Ti": 12.5, "Sn": 27.6, "Si": 23.2}}, "ground_state": {"method": "r²SCAN", "program": "our DFT code", "energy_above_hull_meV_per_atom": 0, "magnetic_order": "antiferromagnetic"}, "notes_on_the_results": {"notes": ["The remaining notes are on the crystal's structure and ground state.", "Only some starts reach its moments, and DFT often gives such a metal moments that the real one lacks, so this one's may not be real."]}, "run_times": {"this_property": ["Our DFT code, r²SCAN single point with Bader charges (34 atoms, 180 k-points, spin-polarised): 4.0 min on 16 vCPUs (AMD EPYC)."]}}